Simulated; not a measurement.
{"property": "cleavage with guests", "host": "Cu", "host_structure": "fcc", "plane": "(1 1 1)", "guest": "Ru on Cu sites", "coverage": "4.52 per nm², which is 1 in 4 of the plane's own cells", "series": ["The cleavage of fcc Cu on (1 1 1), with guests on Cu sites, 1 in 4 cells", "The cleavage of fcc Cu on (1 1 1), with Ru on Cu sites"], "definition": "The guests lie in an ordered sheet at the cut. The work of separation is the energy to part the crystal at a cut, per unit area, and so is the sum of the two new faces' energies. The rigid one moves the two sides apart with no atom relaxed, and the traction is its slope with the opening. The relaxed work's change for each guest is the guest's energy on the new face less that in the crystal, which is the segregation energy in Rice and Wang's theory of embrittlement. A negative one weakens the crystal. The number of guests is fixed, as in a fast fracture, and every cell is neutral. The relaxed work takes them from their lowest form in the crystal to their lowest on a face, and the rigid one parts the crystal as it has relaxed around them. The rigid values are those of one cut. The cut one layer further along, or one that leaves the guests on the other half, can be weaker. Other defects of the same atoms in the crystal, such as an interstitial guest beside a vacancy, weren't searched, and may be lower. The z axis is the plane's normal, so a slab's upper face is (1 1 1).", "method": "r²SCAN in VASP 6.6.1 (a patched build), on 28 sites that are 14.4 Å thick, in a cell of 5.05 × 5.05 Å at 60°, with about 12.5 Å of vacuum once they're apart. The learned potential PET-MAD ranked the plane's cuts, of which r²SCAN's lowest was taken, and searched the clean faces for a reconstruction in this cell. It then relaxed the guest from the faces' outermost Cu sites, and from each sort of Cu site in the crystal, in 22 relaxations. r²SCAN relaxed the lowest forms, and every value and structure here is DFT's. In the crystal the plane's lattice and the cell's lean were held, and its height relaxed on the coarser mesh, so the traction at no opening isn't quite zero. Moments were tried with the guest in the crystal and on a face. Proposed forms in which a layer peels off, or a whole dense plane of a clean face slides onto other sites, were left out, since in a metastable crystal they begin another phase. The slab's middle, with 4 of its atoms, was held as in the crystal. The rest was relaxed on 36 k-points, and the energy is on 108 k-points, with Methfessel–Paxton smearing of 0.3 eV and, where its faces differ, a dipole correction. A relaxation had that only if the slab has a gap and its two vacuum levels differ by over 1 eV. The closed cell has the same points in the plane, and its cut was opened by lengthening its third vector, with fewer points along that as it opens, which can move the curve's tail by up to 3% of the work. All values are from plane waves to 600 eV and the PAW datasets Cu_GW and Ru_sv_GW. Stresses were corrected for the basis's Pulay stress. The clean cells were run without spin. PBEsol, RPBE and r²SCAN+rVV10 repeated the key energies, and the traction at r²SCAN's peak, as single points on its structures, strained to their own lattices, but for r²SCAN+rVV10, which is on r²SCAN's. The other functionals had the starting moments of r²SCAN's magnetic states, and tried no others. Bader's charges are from critic2. Neighbours are listed out to 3.08 Å, or to 1.22 times the nearest one's distance if that is more, and gaps are those on the k-mesh. There is no spin–orbit coupling, zero-point motion or temperature.", "known_errors": "On the cases calculated so far, the main method missed its check against published measurements, most of them taken from abstracts or at second hand: against solutes' measured enthalpies of segregation to elements' surfaces, the sign was right in 63 of 69. The size was off by 85% (0.33 eV) at the median of 30, and typically 1.7 times the measured one, and the order was right in 87% of the pairs whose measurements differ by over 30%. In a few tests, a finer k-mesh, a thicker slab or single points in a second code, our DFT code, moved a guest's change in the relaxed work by about 0.01 eV, or under 1% of its cell's work. A harder search of 9 random cases moved none by over 0.01 eV. Those forms are included, but a face, or a guest on a site, may have a lower one too. The changes in the rigid work and the traction depend far more on the guest's form, and on how it lies to the cut: with N in AlN, two equally low forms give the first as 0.0 and −1.0 eV. ", "doubts": ["Some of these results are doubtful; see the notes after them."], "change_in_the_relaxed_work_eV_per_guest": {"r2SCAN": 0.34, "PBEsol": 0.38, "RPBE": 0.42, "r2SCAN+rVV10": 0.37}, "agreement_on_that_change": "The methods agree on the sign. They span 0.08 eV, or 21% of their mean size.", "change_in_the_relaxed_work_percent": {"r2SCAN": 7.9, "PBEsol": 8.4, "RPBE": 12.8, "r2SCAN+rVV10": 7.3}, "change_in_the_rigid_work_eV_per_guest": {"r2SCAN": 0.32, "PBEsol": 0.39, "RPBE": 0.43, "r2SCAN+rVV10": 0.35}, "change_in_the_peak_traction_percent": {"r2SCAN": 11.3, "PBEsol": 11.5, "RPBE": 15.7, "r2SCAN+rVV10": 11.2}, "agreement_on_the_traction's_change": "The methods agree on the sign. They span 4.5 percentage points, or 36% of their mean size.", "relaxed_work_of_separation_J_per_m2": {"with_guests": {"r2SCAN": 3.39, "PBEsol": 3.56, "RPBE": 2.51, "r2SCAN+rVV10": 4.0}, "clean": {"r2SCAN": 3.14, "PBEsol": 3.29, "RPBE": 2.22, "r2SCAN+rVV10": 3.72}}, "peak_traction_GPa": {"with_guests": {"r2SCAN": 24.8, "PBEsol": 26.4, "RPBE": 20.1, "r2SCAN+rVV10": 26.7}, "clean": {"r2SCAN": 22.2, "PBEsol": 23.7, "RPBE": 17.3, "r2SCAN+rVV10": 24.0}}, "cut": {"bonds_broken_in_the_cell": "12 Cu–Cu of 2.53 Å", "outermost_atoms": "4 Cu on both faces", "gap_between_its_atomic_planes_ang": 2.06}, "perfect_crystal_r2SCAN": {"space_group": "Fm-3m (225)", "conventional_cell_to_which_the_indices_refer": {"a_ang": 3.573}, "atoms": [{"element": "Cu", "neighbours_ang": "12 Cu at 2.527", "bader_charge_e": 0.0}]}, "guest_in_the_crystal_r2SCAN": {"distance_from_the_cut's_middle_ang": 1.05, "neighbours_ang": "6 Cu at 2.527, 6 Cu at 2.565", "bader_charge_e": -0.27, "expansion_along_the_normal_ang": 0.07, "starts_on_the_coarser_mesh": [{"start": "one of the search's", "ended": "as the one given"}], "structure": {"cell_ang": [[5.053, 0.0, 0.0], [2.527, 4.376, 0.0], [-2.527, -1.459, 14.513]], "atoms_ang": ["Cu 1.263 0.729 1.044", "Cu 2.524 1.457 3.122", "Cu 3.790 2.188 5.184", "Cu 5.052 2.917 7.249", "Cu 6.317 3.647 9.306", "Cu 7.573 4.372 11.372", "Cu 2.520 2.922 1.068", "Cu 3.790 3.650 3.122", "Cu 5.052 4.377 5.190", "Cu 6.317 5.107 7.249", "Cu 7.578 5.837 9.317", "Cu 8.844 6.572 11.372", "Cu 10.107 7.294 13.476", "Cu 3.790 0.722 1.068", "Cu 5.056 1.457 3.122", "Cu 6.317 2.187 5.190", "Cu 7.581 2.917 7.249", "Cu 8.844 3.644 9.317", "Cu 10.114 4.372 11.372", "Cu 11.370 5.106 13.476", "Cu 5.060 2.922 1.068", "Cu 6.317 3.647 3.133", "Cu 7.581 4.377 5.190", "Cu 8.844 5.106 7.255", "Cu 10.109 5.837 9.317", "Cu 11.370 6.565 11.396", "Cu 12.634 7.294 13.476", "Ru 8.844 5.106 13.476"]}}, "guest_on_a_face_r2SCAN": {"face": "upper", "height_over_the_host's_outermost_atom_ang": 0.0, "neighbours_ang": "6 Cu at 2.527, 3 Cu at 2.540", "bader_charge_e": -0.25, "work_function_eV": {"upper_face": 4.95, "lower_face": 4.85}, "starts_on_the_coarser_mesh": [{"start": "one of the search's", "ended": "as the one given"}, {"start": "a trial of moments", "energy_eV": 0.0}, {"start": "the parted crystal", "energy_eV": 0.0}], "structure": {"cell_ang": [[5.053, 0.0, 0.0], [2.527, 4.376, 0.0], [0.0, 0.0, 24.9]], "atoms_ang": ["Cu 1.263 0.728 6.293", "Cu 2.527 1.458 8.334", "Cu 3.790 2.187 10.383", "Cu 5.053 2.916 12.439", "Cu 6.317 3.646 14.508", "Cu 7.582 4.376 16.559", "Cu 2.528 2.915 6.289", "Cu 3.790 3.645 8.334", "Cu 5.054 4.375 10.385", "Cu 6.317 5.104 12.439", "Cu 7.576 5.836 14.500", "Cu 8.843 6.561 16.559", "Cu 10.098 7.298 18.641", "Cu 3.790 0.730 6.289", "Cu 5.053 1.458 8.334", "Cu 6.317 2.187 10.385", "Cu 7.580 2.916 12.439", "Cu 8.843 3.641 14.500", "Cu 10.105 4.376 16.559", "Cu 11.370 5.094 18.641", "Cu 5.052 2.915 6.289", "Cu 6.317 3.646 8.333", "Cu 7.580 4.375 10.385", "Cu 8.843 5.104 12.439", "Cu 10.111 5.836 14.500", "Cu 11.370 6.563 16.578", "Cu 12.643 7.298 18.641", "Ru 8.843 5.104 18.640"]}}, "clean_slab_r2SCAN": {"work_function_eV": 4.85, "largest_move_from_the_crystal's_sites_ang": 0.03}, "rigid_opening_with_guests_r2SCAN": {"columns": ["opening_ang", "energy_J_per_m2", "traction_GPa", "largest_moment_muB"], "rows": ["0 | 0.0 | 0.49 | –", "0.25 | 0.316 | 21.0 | –", "0.45 | 0.786 | 24.8 | –", "0.65 | 1.264 | 23.0 | 0.89", "0.9 | 1.79 | 19.1 | 1.03", "1.4 | 2.532 | 11.1 | 1.12", "2.2 | 3.097 | 4.01 | 1.13", "apart | 3.379 | – | 1.1"]}, "rigid_opening_clean_r2SCAN": {"columns": ["opening_ang", "energy_J_per_m2", "traction_GPa"], "rows": ["0 | 0.0 | -0.19", "0.25 | 0.274 | 18.7", "0.45 | 0.694 | 22.2", "0.65 | 1.133 | 21.2", "0.9 | 1.622 | 17.8", "1.4 | 2.318 | 10.5", "2.2 | 2.866 | 4.09", "apart | 3.148 | –"]}, "notes_on_the_results": {"doubts": ["From either of two starts, a single point for PBEsol's value kept under half the moments of the state that it repeats, so it may be another magnetic state's."]}, "run_times": ["r²SCAN relaxation of the crystal, in VASP (1 atoms): 227 s on 16 vCPUs (AMD EPYC).", "a search of cuts and their faces on the learned potential PET-MAD (7 atoms): 66 s on 16 vCPUs (Intel Xeon).", "r²SCAN relaxation of a slab, in VASP (7 atoms): 104 s on 16 vCPUs (AMD EPYC).", "r²SCAN relaxation of a slab, from a shake, in VASP (7 atoms): 236 s on 16 vCPUs (AMD EPYC).", "a search of faces in a wider cell on the learned potential PET-MAD (28 atoms): 185 s on 16 vCPUs (AMD EPYC).", "r²SCAN relaxation of a slab, in VASP, 4 runs (28 atoms): 208 to 1,835 s each on 32 vCPUs (AMD EPYC, Intel Xeon).", "r²SCAN relaxation of a slab, from a shake, in VASP (28 atoms): 1,334 s on 32 vCPUs (AMD EPYC).", "a search of a guest's sites on the learned potential PET-MAD (28 atoms): 95 s on 16 vCPUs (Intel Xeon).", "r²SCAN single point of the closed cell, in VASP, 3 runs (28 atoms): 262 to 1,011 s each on 32 vCPUs (AMD EPYC, Intel Xeon).", "r²SCAN single point of a slab, in VASP, 4 runs (28 atoms): 342 to 2,001 s each on 32 vCPUs (AMD EPYC).", "r²SCAN single point of a partly opened cut, in VASP, 12 runs (28 atoms): 322 to 2,026 s each on 32 vCPUs (AMD EPYC, Intel Xeon).", "PBEsol relaxation of the crystal, in VASP (1 atoms): 38 s on 16 vCPUs (AMD EPYC).", "PBEsol single point of the closed cell, in VASP, 2 runs (28 atoms): 480 to 549 s each on 32 vCPUs (AMD EPYC).", "PBEsol single point of a slab, in VASP, 5 runs (28 atoms): 281 to 815 s each on 32 vCPUs (AMD EPYC, Intel Xeon).", "PBEsol single point of a partly opened cut, in VASP, 2 runs (28 atoms): 206 to 292 s each on 32 vCPUs (AMD EPYC).", "RPBE relaxation of the crystal, in VASP (1 atoms): 43 s on 16 vCPUs (AMD EPYC).", "RPBE single point of the closed cell, in VASP, 2 runs (28 atoms): 441 to 558 s each on 32 vCPUs (AMD EPYC, Intel Xeon).", "RPBE single point of a slab, in VASP, 5 runs (28 atoms): 285 to 1,811 s each on 32 vCPUs (AMD EPYC, Intel Xeon).", "RPBE single point of a partly opened cut, in VASP, 2 runs (28 atoms): 268 to 367 s each on 32 vCPUs (AMD EPYC, Intel Xeon).", "r²SCAN+rVV10 single point of the closed cell, in VASP, 2 runs (28 atoms): 784 to 982 s each on 32 vCPUs (AMD EPYC).", "r²SCAN+rVV10 single point of a slab, in VASP, 4 runs (28 atoms): 476 to 1,400 s each on 32 vCPUs (AMD EPYC, Intel Xeon).", "r²SCAN+rVV10 single point of a partly opened cut, in VASP, 2 runs (28 atoms): 475 to 864 s each on 32 vCPUs (AMD EPYC).", "r²SCAN relaxation of the crystal with its guest, in VASP (28 atoms): 535 s on 32 vCPUs (AMD EPYC).", "r²SCAN trial of moments, in VASP (28 atoms): 696 s on 32 vCPUs (AMD EPYC)."]}